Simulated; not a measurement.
{"formula": "Ta5AlSi2", "space_group": "I4/mcm", "property": "Bader charges", "method": {"name": "r²SCAN, with Bader's analysis of the density", "program": "our DFT code", "known_error": "In our tests on over 100 crystals, our DFT code's and VASP's mean charges of an element differed by 0.01 e in the median, and by about 0.3 e at most, in perchlorates, where our DFT code's match a calculation with all the electrons."}, "notes": ["Sites are numbered by element in the order of the structure's list, and are given only where an element's atoms differ by 0.05 e or more.", "A Bader charge is not an oxidation state: in a salt it's usually smaller, and in an alloy it also counts how the atoms share the space.", "Our own script averages the atoms' charges, and gives any maximum of the density on a bond between two like atoms of a non-metal or metalloid to those atoms.", "Electrons between the atoms, as in an electride, count as an atom's unless the density has a maximum there.", "The values leave out spin–orbit coupling."], "structure": {"cell": {"a": 6.598, "c": 11.906}, "sites": [["Ta", "4c", 0, 0, 0], ["Ta", "16l", 0.1647, 0.6647, 0.1482], ["Al", "4a", 0, 0, 0.25], ["Si", "8h", 0.3708, 0.8708, 0]], "relaxed_in": "r²SCAN", "starting_structure": "a guess, made by putting other elements into another crystal's structure, and relaxing or resizing it with learned potentials"}, "values": {"mean_charges_e": {"Ta": 0.53, "Al": -0.09, "Si": -1.27}, "charges_of_unlike_sites_e": {"Ta1": 0.59, "Ta2": 0.51}, "mean_basin_volumes_Å3": {"Ta": 16.7, "Al": 13.7, "Si": 16.1}}, "ground_state": {"method": "r²SCAN", "program": "our DFT code", "energy_above_hull_meV_per_atom": 0, "magnetic_order": "none"}, "notes_on_the_results": {"notes": ["The remaining notes are on the crystal's structure and ground state.", "Spin–orbit coupling takes the ground state's density of states at the Fermi level from 0.20 to 0.15 per eV per atom."]}, "run_times": {"this_property": ["Our DFT code, r²SCAN single point with Bader charges (16 atoms, 432 k-points): 26 s on 16 vCPUs (AMD EPYC)."]}}